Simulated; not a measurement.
{"property": "energy of slip along a plane", "host": "GaN", "host_structure": "wurtzite", "slip": "slip by 1/3[-1 2 -1 0] on (1 0 -1 0), between its closer planes", "series": ["The slip by 1/3[-1 2 -1 0] on (1 0 -1 0), between its closer planes in wurtzite crystals", "Slip in wurtzite GaN"], "definition": "It's the generalised stacking-fault energy: the excess over the perfect crystal, for each unit of area, as the crystal above a plane slips on that below. Its highest value is the unstable fault energy, and isn't a dislocation's Peierls barrier. On the straight path the atoms and the cell relax only along the normal. Its second half mirrors its first. On the free path they also relax sideways, at right angles to the vector. No atom relaxes along the vector, and the plane keeps its smallest cell, so a lower route may exist. Where the plane has unlike gaps between its layers of atoms, the curve is for one of them, which the structure shows.", "method": "r²SCAN, with plane waves and PAW, in a leaning periodic cell of 32 atoms with no vacuum, and one slip plane in its 22 Å. The learned potential PET-MAD mapped 121 shifts, up to 1.1 Å to either side of the straight path. Its lowest route gave the free path's starts. The plane waves faded out smoothly about a cutoff of 510 eV, with Gaussian smearing of 0.05 eV, and energies are taken to zero width. It was relaxed on 9×5×1 (generalised) k-points, and its energy is on 14×9×1. The DFT code's search for lower electronic states ran on each final structure, and included magnetic ones. HSE06, PBEsol and LDA repeated the highest points as single points on r²SCAN's structures, at 480, 480 and 480 eV. The structures were scaled by 1.000 for PBEsol and 0.991 for LDA, which brings the pure host to that functional's own volume. HSE06 took the coarser mesh, and its energies add r²SCAN's change from that to the finer one. There is no spin–orbit coupling, and no vibration or temperature. Neighbours are listed out to 2.37 Å, or to 1.22 times the nearest one's distance if that is more.", "known_errors": "The energy of slip hasn't been checked against measurements. Cells half as long again moved six curves' tops by 0.3% on average. A search on a wider grid, with about four times the points, found no lower unbroken path for any of 20 curves drawn at random.", "geometry_r2SCAN": {"vector_in_the_printed_cells_ang": [-3.184, 0.0, 0.0], "its_length_ang": 3.184, "gap_between_the_atomic_planes_ang": 0.919}, "straight_path": {"highest_energy_mJ_per_m2": {"r2SCAN": 3103, "HSE06": 3156, "PBEsol": 2998, "LDA": 3180}, "agreement": "The methods agree on the sign. They span 182, or 6% of their mean size.", "its_share_of_the_vector": 0.5, "steepest_slope_r2SCAN_GPa": 43.97, "curve_r2SCAN": {"share_of_the_vector": [0.083, 0.167, 0.25, 0.333, 0.417, 0.5], "energy_mJ_per_m2": [712, 1816, 2530, 2895, 3058, 3103], "restoring_stress_GPa": [43.53, 35.3, 19.32, 9.19, 3.61, 0.0], "expansion_along_the_normal_ang": [0.11, 0.3, 0.46, 0.56, 0.62, 0.64], "gap_on_the_mesh_eV": [2.56, 2.11, 1.67, 1.24, 1.03, 0.98], "shortest_distance_across_the_plane_ang": ["Ga–N 1.81", "Ga–N 1.79", "Ga–N 1.78", "Ga–N 1.78", "Ga–N 1.78", "Ga–N 1.78"]}, "at_the_highest_point_r2SCAN": {"on_the_coarser_mesh_mJ_per_m2": 3104, "nearest_inequivalent_atoms": [{"element": "Ga", "height_ang": -3.51, "neighbours_ang": "1 N at 1.936, 3 N at 1.955", "bader_charge_e": 1.67}, {"element": "Ga", "height_ang": -2.57, "neighbours_ang": "1 N at 1.856, 1 N at 1.953, 2 N at 1.963", "bader_charge_e": 1.7}, {"element": "N", "height_ang": -2.57, "neighbours_ang": "1 Ga at 1.895, 3 Ga at 1.955", "bader_charge_e": -1.65}, {"element": "N", "height_ang": -0.83, "neighbours_ang": "1 Ga at 1.777, 1 Ga at 1.856, 1 Ga at 1.954", "bader_charge_e": -1.58}, {"element": "Ga", "height_ang": -0.79, "neighbours_ang": "1 N at 1.777, 1 N at 1.895, 1 N at 1.954", "bader_charge_e": 1.52}, {"element": "N", "height_ang": 0.87, "neighbours_ang": "1 Ga at 1.777, 1 Ga at 1.856, 1 Ga at 1.954", "bader_charge_e": -1.58}], "cell_ang": [[3.184, 0.0, 0.0], [0.0, 5.184, 0.0], [-1.592, 0.0, 22.693]], "atoms_ang": ["Ga 0.000 2.592 0.508", "N 0.000 0.638 0.513", "Ga 0.000 0.000 2.351", "N 0.000 3.230 2.345", "Ga 1.592 2.592 3.266", "N 1.592 0.638 3.273", "Ga 1.592 0.000 5.109", "N 1.592 3.230 5.099", "Ga 0.000 2.592 6.026", "N 0.000 0.638 6.036", "Ga 0.000 0.000 7.864", "N 0.000 3.230 7.850", "Ga 1.592 2.592 8.805", "N 1.592 0.638 8.804", "Ga 1.592 0.000 10.589", "N 1.592 3.230 10.548", "Ga 1.592 2.592 12.206", "N 1.592 0.638 12.247", "Ga 1.592 0.000 13.990", "N 1.592 3.230 13.991", "Ga 0.000 2.592 14.931", "N 0.000 0.638 14.945", "Ga 0.000 0.000 16.769", "N 0.000 3.230 16.759", "Ga 1.592 2.592 17.686", "N 1.592 0.638 17.696", "Ga 1.592 0.000 19.529", "N 1.592 3.230 19.522", "Ga 0.000 2.592 20.444", "N 0.000 0.638 20.450", "Ga 0.000 0.000 22.287", "N 0.000 3.230 22.282"]}}, "free_path": {"highest_energy_mJ_per_m2": {"r2SCAN": 2734, "HSE06": 2765, "PBEsol": 2651, "LDA": 2825}, "agreement": "The methods agree on the sign. They span 174, or 6% of their mean size.", "its_share_of_the_vector": 0.5, "curve_r2SCAN": {"share_of_the_vector": [0.083, 0.167, 0.25, 0.333, 0.417, 0.5, 0.583, 0.667, 0.75, 0.833, 0.917], "energy_mJ_per_m2": [685, 1681, 2289, 2580, 2701, 2734, 2701, 2580, 2289, 1681, 685], "restoring_stress_GPa": [40.59, 30.8, 15.88, 7.04, 2.59, 0.0, -2.59, -7.04, -15.88, -30.8, -40.59], "expansion_along_the_normal_ang": [0.09, 0.26, 0.39, 0.49, 0.54, 0.56, 0.54, 0.49, 0.39, 0.26, 0.09], "move_to_the_side_ang": [0.0, 0.0, 0.0, 0.0, 0.0, 0.0, 0.0, 0.0, 0.0, 0.0, 0.0], "gap_on_the_mesh_eV": [2.58, 2.27, 1.92, 1.54, 1.34, 1.29, 1.34, 1.54, 1.92, 2.27, 2.58], "shortest_distance_across_the_plane_ang": ["N–Ga 1.82", "N–Ga 1.80", "N–Ga 1.80", "Ga–N 1.80", "Ga–N 1.80", "Ga–N 1.80", "Ga–N 1.80", "Ga–N 1.80", "N–Ga 1.80", "N–Ga 1.80", "N–Ga 1.82"]}, "at_the_highest_point_r2SCAN": {"on_the_coarser_mesh_mJ_per_m2": 2734, "nearest_inequivalent_atoms": [{"element": "Ga", "height_ang": -2.53, "neighbours_ang": "1 N at 1.870, 1 N at 1.948, 2 N at 1.959", "bader_charge_e": 1.7}, {"element": "N", "height_ang": -2.53, "neighbours_ang": "1 Ga at 1.908, 1 Ga at 1.948, 2 Ga at 1.967", "bader_charge_e": -1.65}, {"element": "N", "height_ang": -0.81, "neighbours_ang": "1 Ga at 1.796, 1 Ga at 1.804, 1 Ga at 1.870", "bader_charge_e": -1.6}, {"element": "Ga", "height_ang": -0.76, "neighbours_ang": "1 N at 1.796, 1 N at 1.804, 1 N at 1.908", "bader_charge_e": 1.54}, {"element": "Ga", "height_ang": 2.58, "neighbours_ang": "1 N at 1.870, 1 N at 1.948, 2 N at 1.959", "bader_charge_e": 1.7}, {"element": "N", "height_ang": 2.58, "neighbours_ang": "1 Ga at 1.908, 1 Ga at 1.948, 2 Ga at 1.967", "bader_charge_e": -1.65}], "cell_ang": [[3.184, 0.0, 0.0], [0.0, 5.184, 0.0], [-1.592, -0.001, 22.619]], "atoms_ang": ["Ga 0.000 2.591 0.550", "N 0.000 0.637 0.556", "Ga 0.000 -0.002 2.394", "N 0.000 3.229 2.387", "Ga 1.592 2.591 3.307", "N 1.592 0.637 3.315", "Ga 1.592 -0.003 5.153", "N 1.592 3.229 5.141", "Ga 0.000 2.595 6.067", "N 0.000 0.639 6.079", "Ga 0.000 -0.014 7.908", "N 0.000 3.230 7.891", "Ga 1.592 2.605 8.848", "N 1.592 0.657 8.848", "Ga 1.592 -0.059 10.617", "N 1.592 3.322 10.575", "Ga 1.592 2.533 12.189", "N 1.592 0.729 12.231", "Ga 1.592 0.013 13.958", "N 1.592 3.249 13.958", "Ga 0.000 2.578 14.898", "N 0.000 0.637 14.915", "Ga 0.000 0.002 16.739", "N 0.000 3.230 16.727", "Ga 1.592 2.588 17.653", "N 1.592 0.637 17.665", "Ga 1.592 -0.001 19.499", "N 1.592 3.229 19.491", "Ga 0.000 2.590 20.412", "N 0.000 0.637 20.418", "Ga 0.000 -0.002 22.255", "N 0.000 3.229 22.250"]}}, "perfect_crystal_r2SCAN": {"space_group": "P6_3mc (186)", "unstrained_cell_to_which_the_indices_refer": {"a_ang": 3.184, "b_ang": 3.184, "c_ang": 5.184, "alpha": 90.0, "beta": 90.0, "gamma": 120.0}, "bulk_modulus_at_fixed_shape_and_sites_GPa": 197, "unstrained_gap_eV": 2.37, "atoms": [{"element": "Ga", "neighbours_ang": "3 N at 1.946, 1 N at 1.953", "bader_charge_e": 1.67}, {"element": "N", "neighbours_ang": "3 Ga at 1.946, 1 Ga at 1.953", "bader_charge_e": -1.67}]}, "run_times": ["r²SCAN relaxation of the perfect crystal, in the DFT code (4 atoms): 12 s on 8 vCPUs (AMD EPYC).", "a search of paths of slip on the learned potential PET-MAD (20 atoms): 25 s on 16 vCPUs (AMD EPYC).", "r²SCAN single points of the perfect crystal, in the DFT code (32 atoms): 38 s on 8 vCPUs (AMD EPYC).", "r²SCAN relaxations and single points along a slip, in the DFT code, 17 runs (32 atoms): 55 to 135 s each on 16 vCPUs (AMD EPYC).", "HSE06 single points on r²SCAN's structures, in the DFT code (32 atoms): 24 s on one H100.", "PBEsol search for the perfect crystal's volume, in the DFT code (4 atoms): 4 s on 8 vCPUs (AMD EPYC).", "PBEsol single points on r²SCAN's structures, in the DFT code (32 atoms): 133 s on 16 vCPUs (AMD EPYC).", "LDA search for the perfect crystal's volume, in the DFT code (4 atoms): 4 s on 8 vCPUs (AMD EPYC).", "LDA single points on r²SCAN's structures, in the DFT code (32 atoms): 99 s on 16 vCPUs (AMD EPYC)."]}